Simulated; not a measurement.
{"series": "Thermal ALD on Ru(0001) from Ru(CH2CHCHCH2)(PhEt)", "what_changes": "the co-reactant", "about": "These values are gathered from the members' own records, and the series may have further members that aren't given here. A pair of members is compared in the methods that have both. The methods disagree on it if two put it in opposite orders, each by more than any stated margin, and it's otherwise too close to tell if one is within that margin. Signs are counted likewise. A percentage is null where the mean size is within the margin. Agreement between methods doesn't show that they're right.", "quantities": [{"quantity": "the lowest temperature at which the film grows, limited or not, in K", "methods_and_checks": ["Our own mean-field simulations of thermal ALD on one face of the film, every 25 °C from 50 to 650 °C, with rate constants from plane-wave DFT: rev-vdW-DF2's structures and vibrations, and each functional's single points. Doses are 10 Pa of the precursor for 2 s and 100 Pa of each co-reactant for 10 s. optB88-vdW is close kin to rev-vdW-DF2, and RPBE has no dispersion, which can give a molecule a false barrier to landing. The model has only the film's own surface and buries free carbon only where a quantity says so, so it can miss the decomposition that ends a real window. It assumes that by-products never return, so that an uphill cycle can run, that a dose of Si or B limits itself, and that just one layer of a compound film can react in a cycle, and mixes freely. It also assumes that H and a co-reactant's own species don't crowd the precursor's, though in DFT's layers they do. Many windows rest on that, so a note gives rev-vdW-DF2's value with shared crowding where it differs. Each cycle has its own list of steps, whose choice can change a carbon-bearing precursor's growth hundreds of times, and decide whether there is any. A full layer can jam, since a step's products need their whole size in it, which can give a false lack of growth. Growth can be very sensitive to those sizes: making one residue 7% smaller cut one cycle's a hundredfold, and giving fragments that differ only in H their own sizes, in place of one, moved some onsets by over 200 K, in several functionals alike. Growth counts as the film's where it's near its composition, the precursor doesn't go on depositing with its residues, and no one foreign solid stays favoured, with over one atom a nm² of its foreign elements on the face, through all the doses (in unlimited growth, the precursor's) of the last cycle, or of most of the last ones where they swing. One usually is after some dose, so a real film may be impure. Growth doesn't count as self-limited where a longer dose of the precursor, or of a co-reactant with Al or Zn, was found to raise the deposit steeply, to several layers. All four functionals put every checked deposition from a halide, a carbonyl or RuO4 too far uphill, by about half of its enthalpy's mean size, so a lack of growth, or etching, may be false even where they agree. This model missed our pass mark against published processes (70% of each outcome right, and temperatures within 50 K, better than guessing their median and 75% in order). So did an earlier version, whose cases guided its changes. It ran at its own doses, on flat faces, and is fitted to no case, but wasn't built blind to any. Growth counted, self-limited or not, at any temperature that the paper tried, unless one foreign solid stayed favoured. The figures are rev-vdW-DF2's. Its new cases are too few for a pass. Of 6 processes that grew the metal, it grew it in 3, but all of those are just old cases with one more dose. In 6 that grew an oxide or a nitride, it grew no metal, but nothing else either. For 7 precursors, its temperatures of decomposition were a mean 219 K from the published ones (42% of the absolute temperature; +162 K with its sign), or 120 K (23%; +40 K) if their carbon can become graphite, against 85 K for guessing their median. Many of the published ones are only upper bounds, and one is disputed. On the old cases, which are no test of the changes, it grew the metal in 19 of the 24 that did (RPBE in 4, and rev-vdW-DF2 in 2 if every adsorbate crowds every other), and wrongly in 3 of the 11 that didn't. It was off by 78 K (16%; +58 K) in 18 lowest reported temperatures of growth, against 47 K for guessing, and by 267 K (50%; +255 K) in 8 of decomposition, or 126 K (24%; +37 K) with graphite, against 86 K. Temperatures outside 50 to 650 °C count as those ends, and without graphite 9 of the 15 precursors didn't decompose below 650 °C. Most of the processes that grew the metal burn the ligands of Ru, Rh or Ir, and none confirms the model's growth from a chloride, or of a silicide or an aluminide. The model also missed our pass mark on published processes for Co, Cu, Ni, Pt, W and four nitrides, with no silicide or aluminide among them. They were listed beforehand, but the model was then changed after runs on closely related cycles, and a few weren't calculated. In rev-vdW-DF2 it grew the metal in 13 of 15 that did (7 if every adsorbate crowds every other, and 4 in RPBE), though two of those were only a Cu precursor's own decomposition. The count stayed at 13 until more of nitrogen's steps were added, which made it 14, but that came after these results had been seen, so the gain is no test. It grew the metal in just 2 of 12 more that had been set aside as poorer tests. It grew a conducting nitride in 2 of 10 that did, and only from 450 °C. Of 28 that gave an oxide, another nitride or nothing, it wrongly grew the conductor in 11 (4 with that crowding), and nothing in 14. With O₂ or O₃ as the only co-reactant, all 12 processes of Co, Cu, Ni and W really gave oxides, but it gave the metal in 7. It was off by a mean 122 K (23% of the absolute temperature; +89 K with its sign) in 11 lowest reported temperatures of growth, most of all on the nitrides, against 79 K for guessing their median. In 11 temperatures of decomposition, many only bounds and none on Cu or Ni, it was off by 264 K (51%; +264 K), or 135 K (26%; +84 K) with graphite, against 66 K. Those figures count as 650 °C the 2 that didn't grow below that, and the 7 that didn't decompose (1 with graphite)."], "members": [{"member": "(CH3)2NNH2", "note": "None up to 923 K in rev-vdW-DF2, r²SCAN+rVV10 and optB88-vdW. With shared crowding, 723 K. How much of it would form wasn't calculated. As the precursor lands, a ligand already lets go of much of its hold on the metal, so its binding includes that, and its first barriers aren't those of the whole molecule. Whether a search finds such a form is partly chance, and can make similar precursors' binding differ by over 2 eV. The precursor's carbon has no sink in the model's main runs, so any that stays shuts the face, and limits the growth by assumption. A lack of deposition by the precursor alone, or a window's upper end, is therefore no sign that it's stable. In the other limit, if its carbon can also become graphite with no barrier, which may be too easy, the precursor alone first goes on depositing at 200 °C in rev-vdW-DF2. Only bare C atoms and chains become graphite, so any other fragments can jam the face, and delay that by over 100 K. At 400 °C in rev-vdW-DF2, where no growth is given, Ru starts to deposit within 200 more cycles, though perhaps not as the pure film. A functional was run so long at one temperature at most, so growth may start late at others too.", "RPBE": 673.0}, {"member": "(CH3)3CNH2", "note": "None up to 923 K in rev-vdW-DF2, r²SCAN+rVV10, optB88-vdW and RPBE. As the precursor lands, a ligand already lets go of much of its hold on the metal, so its binding includes that, and its first barriers aren't those of the whole molecule. Whether a search finds such a form is partly chance, and can make similar precursors' binding differ by over 2 eV. The precursor's carbon has no sink in the model's main runs, so any that stays shuts the face, and limits the growth by assumption. A lack of deposition by the precursor alone, or a window's upper end, is therefore no sign that it's stable. In the other limit, if its carbon can also become graphite with no barrier, which may be too easy, the precursor alone first goes on depositing at 200 °C in rev-vdW-DF2. Only bare C atoms and chains become graphite, so any other fragments can jam the face, and delay that by over 100 K."}, {"member": "CH3CH(CH3)OH", "note": "None up to 923 K in rev-vdW-DF2, r²SCAN+rVV10, optB88-vdW and RPBE. As the precursor lands, a ligand already lets go of much of its hold on the metal, so its binding includes that, and its first barriers aren't those of the whole molecule. Whether a search finds such a form is partly chance, and can make similar precursors' binding differ by over 2 eV. The precursor's carbon has no sink in the model's main runs, so any that stays shuts the face, and limits the growth by assumption. A lack of deposition by the precursor alone, or a window's upper end, is therefore no sign that it's stable. In the other limit, if its carbon can also become graphite with no barrier, which may be too easy, the precursor alone first goes on depositing at 200 °C in rev-vdW-DF2. Only bare C atoms and chains become graphite, so any other fragments can jam the face, and delay that by over 100 K."}, {"member": "CH3CH2I and then H2", "note": "None up to 923 K in rev-vdW-DF2 and optB88-vdW. How much of it would form wasn't calculated. As the precursor lands, a ligand already lets go of much of its hold on the metal, so its binding includes that, and its first barriers aren't those of the whole molecule. Whether a search finds such a form is partly chance, and can make similar precursors' binding differ by over 2 eV. The precursor's carbon has no sink in the model's main runs, so any that stays shuts the face, and limits the growth by assumption. A lack of deposition by the precursor alone, or a window's upper end, is therefore no sign that it's stable. In the other limit, if its carbon can also become graphite with no barrier, which may be too easy, the precursor alone first goes on depositing at 200 °C in rev-vdW-DF2. Only bare C atoms and chains become graphite, so any other fragments can jam the face, and delay that by over 100 K.", "r²SCAN+rVV10": 673.0, "RPBE": 923.0}, {"member": "CH3CH2OH", "note": "None up to 923 K in rev-vdW-DF2, r²SCAN+rVV10, optB88-vdW and RPBE. As the precursor lands, a ligand already lets go of much of its hold on the metal, so its binding includes that, and its first barriers aren't those of the whole molecule. Whether a search finds such a form is partly chance, and can make similar precursors' binding differ by over 2 eV. The precursor's carbon has no sink in the model's main runs, so any that stays shuts the face, and limits the growth by assumption. A lack of deposition by the precursor alone, or a window's upper end, is therefore no sign that it's stable. In the other limit, if its carbon can also become graphite with no barrier, which may be too easy, the precursor alone first goes on depositing at 200 °C in rev-vdW-DF2. Only bare C atoms and chains become graphite, so any other fragments can jam the face, and delay that by over 100 K."}, {"member": "CH3OH", "note": "None up to 923 K in rev-vdW-DF2, r²SCAN+rVV10, optB88-vdW and RPBE. The cycles already deposit from 923 K in optB88-vdW (solid C), and only the favouring of that solid keeps this from counting. How much of it would form wasn't calculated. As the precursor lands, a ligand already lets go of much of its hold on the metal, so its binding includes that, and its first barriers aren't those of the whole molecule. Whether a search finds such a form is partly chance, and can make similar precursors' binding differ by over 2 eV. The precursor's carbon has no sink in the model's main runs, so any that stays shuts the face, and limits the growth by assumption. A lack of deposition by the precursor alone, or a window's upper end, is therefore no sign that it's stable. In the other limit, if its carbon can also become graphite with no barrier, which may be too easy, the precursor alone first goes on depositing at 200 °C in rev-vdW-DF2. Only bare C atoms and chains become graphite, so any other fragments can jam the face, and delay that by over 100 K."}, {"member": "H2", "note": "None up to 923 K in rev-vdW-DF2 and optB88-vdW. How much of it would form wasn't calculated. As the precursor lands, a ligand already lets go of much of its hold on the metal, so its binding includes that, and its first barriers aren't those of the whole molecule. Whether a search finds such a form is partly chance, and can make similar precursors' binding differ by over 2 eV. The precursor's carbon has no sink in the model's main runs, so any that stays shuts the face, and limits the growth by assumption. A lack of deposition by the precursor alone, or a window's upper end, is therefore no sign that it's stable. In the other limit, if its carbon can also become graphite with no barrier, which may be too easy, the precursor alone first goes on depositing at 200 °C in rev-vdW-DF2. Only bare C atoms and chains become graphite, so any other fragments can jam the face, and delay that by over 100 K.", "r²SCAN+rVV10": 673.0, "RPBE": 923.0}, {"member": "H2O", "note": "With shared crowding, none. How much of it would form wasn't calculated. At 350 °C rev-vdW-DF2 favours solid C after Ru(CH2CHCHCH2)(PhEt), by 0.79 eV an atom; and RuO2 after H2O, by 0.19 eV an atom. The model keeps such atoms on top, for another dose to remove, so a real film may be less pure, or that solid. As the precursor lands, a ligand already lets go of much of its hold on the metal, so its binding includes that, and its first barriers aren't those of the whole molecule. Whether a search finds such a form is partly chance, and can make similar precursors' binding differ by over 2 eV. The precursor's carbon has no sink in the model's main runs, so any that stays shuts the face, and limits the growth by assumption. A lack of deposition by the precursor alone, or a window's upper end, is therefore no sign that it's stable. In the other limit, if its carbon can also become graphite with no barrier, which may be too easy, the precursor alone first goes on depositing at 200 °C in rev-vdW-DF2. Only bare C atoms and chains become graphite, so any other fragments can jam the face, and delay that by over 100 K. At 300 °C in rev-vdW-DF2; 325 °C in r²SCAN+rVV10 the cycles don't settle, but swing, and their mean is given. Such swings need the model's uniform layer, and may not be real."}, {"member": "HCHO", "note": "None up to 923 K in rev-vdW-DF2, r²SCAN+rVV10, optB88-vdW and RPBE. How much of it would form wasn't calculated. As the precursor lands, a ligand already lets go of much of its hold on the metal, so its binding includes that, and its first barriers aren't those of the whole molecule. Whether a search finds such a form is partly chance, and can make similar precursors' binding differ by over 2 eV. The precursor's carbon has no sink in the model's main runs, so any that stays shuts the face, and limits the growth by assumption. A lack of deposition by the precursor alone, or a window's upper end, is therefore no sign that it's stable. In the other limit, if its carbon can also become graphite with no barrier, which may be too easy, the precursor alone first goes on depositing at 200 °C in rev-vdW-DF2. Only bare C atoms and chains become graphite, so any other fragments can jam the face, and delay that by over 100 K."}, {"member": "HCOOH", "note": "How much of it would form wasn't calculated. At 400 °C rev-vdW-DF2 favours solid C after Ru(CH2CHCHCH2)(PhEt), by 0.87 eV an atom. The model keeps such atoms on top, for another dose to remove, so a real film may be less pure, or that solid. As the precursor lands, a ligand already lets go of much of its hold on the metal, so its binding includes that, and its first barriers aren't those of the whole molecule. Whether a search finds such a form is partly chance, and can make similar precursors' binding differ by over 2 eV. The precursor's carbon has no sink in the model's main runs, so any that stays shuts the face, and limits the growth by assumption. A lack of deposition by the precursor alone, or a window's upper end, is therefore no sign that it's stable. In the other limit, if its carbon can also become graphite with no barrier, which may be too easy, the precursor alone first goes on depositing at 200 °C in rev-vdW-DF2. Only bare C atoms and chains become graphite, so any other fragments can jam the face, and delay that by over 100 K.", "rev-vdW-DF2": 673.0, "r²SCAN+rVV10": 698.0, "optB88-vdW": 673.0}, {"member": "HI and then H2", "note": "None up to 923 K in rev-vdW-DF2 and optB88-vdW. How much of it would form wasn't calculated. As the precursor lands, a ligand already lets go of much of its hold on the metal, so its binding includes that, and its first barriers aren't those of the whole molecule. Whether a search finds such a form is partly chance, and can make similar precursors' binding differ by over 2 eV. The precursor's carbon has no sink in the model's main runs, so any that stays shuts the face, and limits the growth by assumption. A lack of deposition by the precursor alone, or a window's upper end, is therefore no sign that it's stable. In the other limit, if its carbon can also become graphite with no barrier, which may be too easy, the precursor alone first goes on depositing at 200 °C in rev-vdW-DF2. Only bare C atoms and chains become graphite, so any other fragments can jam the face, and delay that by over 100 K.", "r²SCAN+rVV10": 673.0, "RPBE": 923.0}, {"member": "N2H4", "note": "With shared crowding, 823 K. How much of it would form wasn't calculated. At 375 °C rev-vdW-DF2 favours solid C after Ru(CH2CHCHCH2)(PhEt), by 0.87 eV an atom. The model keeps such atoms on top, for another dose to remove, so a real film may be less pure, or that solid. As the precursor lands, a ligand already lets go of much of its hold on the metal, so its binding includes that, and its first barriers aren't those of the whole molecule. Whether a search finds such a form is partly chance, and can make similar precursors' binding differ by over 2 eV. The precursor's carbon has no sink in the model's main runs, so any that stays shuts the face, and limits the growth by assumption. A lack of deposition by the precursor alone, or a window's upper end, is therefore no sign that it's stable. In the other limit, if its carbon can also become graphite with no barrier, which may be too easy, the precursor alone first goes on depositing at 200 °C in rev-vdW-DF2. Only bare C atoms and chains become graphite, so any other fragments can jam the face, and delay that by over 100 K.", "r²SCAN+rVV10": 673.0}, {"member": "N2O", "note": "With shared crowding, none. How much of it would form wasn't calculated. At 375 °C rev-vdW-DF2 favours solid C after Ru(CH2CHCHCH2)(PhEt), by 0.78 eV an atom; and RuO2 after N2O, by 0.05 eV an atom. The model keeps such atoms on top, for another dose to remove, so a real film may be less pure, or that solid. As the precursor lands, a ligand already lets go of much of its hold on the metal, so its binding includes that, and its first barriers aren't those of the whole molecule. Whether a search finds such a form is partly chance, and can make similar precursors' binding differ by over 2 eV. The precursor's carbon has no sink in the model's main runs, so any that stays shuts the face, and limits the growth by assumption. A lack of deposition by the precursor alone, or a window's upper end, is therefore no sign that it's stable. In the other limit, if its carbon can also become graphite with no barrier, which may be too easy, the precursor alone first goes on depositing at 200 °C in rev-vdW-DF2. Only bare C atoms and chains become graphite, so any other fragments can jam the face, and delay that by over 100 K. At 250 °C in rev-vdW-DF2 the cycles don't settle, but swing, and their mean is given. Such swings need the model's uniform layer, and may not be real."}, {"member": "NH3", "note": "With shared crowding, none. How much of it would form wasn't calculated. As the precursor lands, a ligand already lets go of much of its hold on the metal, so its binding includes that, and its first barriers aren't those of the whole molecule. Whether a search finds such a form is partly chance, and can make similar precursors' binding differ by over 2 eV. The precursor's carbon has no sink in the model's main runs, so any that stays shuts the face, and limits the growth by assumption. A lack of deposition by the precursor alone, or a window's upper end, is therefore no sign that it's stable. In the other limit, if its carbon can also become graphite with no barrier, which may be too easy, the precursor alone first goes on depositing at 200 °C in rev-vdW-DF2. Only bare C atoms and chains become graphite, so any other fragments can jam the face, and delay that by over 100 K.", "rev-vdW-DF2": 698.0, "r²SCAN+rVV10": 723.0, "optB88-vdW": 698.0}, {"member": "NH3 and then H2", "note": "With shared crowding, none. How much of it would form wasn't calculated. At 400 °C rev-vdW-DF2 favours solid C after Ru(CH2CHCHCH2)(PhEt), by 0.87 eV an atom; and C after NH3, by 0.38 eV an atom. The model keeps such atoms on top, for another dose to remove, so a real film may be less pure, or that solid. As the precursor lands, a ligand already lets go of much of its hold on the metal, so its binding includes that, and its first barriers aren't those of the whole molecule. Whether a search finds such a form is partly chance, and can make similar precursors' binding differ by over 2 eV. The precursor's carbon has no sink in the model's main runs, so any that stays shuts the face, and limits the growth by assumption. A lack of deposition by the precursor alone, or a window's upper end, is therefore no sign that it's stable. In the other limit, if its carbon can also become graphite with no barrier, which may be too easy, the precursor alone first goes on depositing at 200 °C in rev-vdW-DF2. Only bare C atoms and chains become graphite, so any other fragments can jam the face, and delay that by over 100 K.", "rev-vdW-DF2": 673.0, "r²SCAN+rVV10": 673.0, "optB88-vdW": 698.0}, {"member": "O2", "note": "With shared crowding, none. How much of it would form wasn't calculated. At 350 °C rev-vdW-DF2 favours solid C after Ru(CH2CHCHCH2)(PhEt), by 0.79 eV an atom; and RuO2 after O2, by 0.64 eV an atom. The model keeps such atoms on top, for another dose to remove, so a real film may be less pure, or that solid. As the precursor lands, a ligand already lets go of much of its hold on the metal, so its binding includes that, and its first barriers aren't those of the whole molecule. Whether a search finds such a form is partly chance, and can make similar precursors' binding differ by over 2 eV. The precursor's carbon has no sink in the model's main runs, so any that stays shuts the face, and limits the growth by assumption. A lack of deposition by the precursor alone, or a window's upper end, is therefore no sign that it's stable. In the other limit, if its carbon can also become graphite with no barrier, which may be too easy, the precursor alone first goes on depositing at 200 °C in rev-vdW-DF2. Only bare C atoms and chains become graphite, so any other fragments can jam the face, and delay that by over 100 K. RuO2 leaves as fast as its vapour pressure in the model allows at 500 °C in RPBE. That rate is an upper bound, and the pressure can be several powers of ten off, so any etching, onset or end of growth there is unsure. "}, {"member": "O2 and then CH3OH", "note": "With shared crowding, none. At 275 °C rev-vdW-DF2 favours solid C after Ru(CH2CHCHCH2)(PhEt), by 1.07 eV an atom; and RuO2 after O2, by 0.70 eV an atom; and C after CH3OH, by 0.33 eV an atom. The model keeps such atoms on top, for another dose to remove, so a real film may be less pure, or that solid. As the precursor lands, a ligand already lets go of much of its hold on the metal, so its binding includes that, and its first barriers aren't those of the whole molecule. Whether a search finds such a form is partly chance, and can make similar precursors' binding differ by over 2 eV. The precursor's carbon has no sink in the model's main runs, so any that stays shuts the face, and limits the growth by assumption. A lack of deposition by the precursor alone, or a window's upper end, is therefore no sign that it's stable. In the other limit, if its carbon can also become graphite with no barrier, which may be too easy, the precursor alone first goes on depositing at 200 °C in rev-vdW-DF2. Only bare C atoms and chains become graphite, so any other fragments can jam the face, and delay that by over 100 K. RuO2 leaves as fast as its vapour pressure in the model allows at 500 °C in RPBE. That rate is an upper bound, and the pressure can be several powers of ten off, so any etching, onset or end of growth there is unsure. ", "rev-vdW-DF2": 423.0, "r²SCAN+rVV10": 423.0, "optB88-vdW": 473.0}, {"member": "O2 and then H2", "note": "With shared crowding, 898 K. At 300 °C rev-vdW-DF2 favours solid C after Ru(CH2CHCHCH2)(PhEt), by 1.11 eV an atom; and RuO2 after O2, by 0.68 eV an atom. The model keeps such atoms on top, for another dose to remove, so a real film may be less pure, or that solid. As the precursor lands, a ligand already lets go of much of its hold on the metal, so its binding includes that, and its first barriers aren't those of the whole molecule. Whether a search finds such a form is partly chance, and can make similar precursors' binding differ by over 2 eV. The precursor's carbon has no sink in the model's main runs, so any that stays shuts the face, and limits the growth by assumption. A lack of deposition by the precursor alone, or a window's upper end, is therefore no sign that it's stable. In the other limit, if its carbon can also become graphite with no barrier, which may be too easy, the precursor alone first goes on depositing at 200 °C in rev-vdW-DF2. Only bare C atoms and chains become graphite, so any other fragments can jam the face, and delay that by over 100 K. RuO2 leaves as fast as its vapour pressure in the model allows at 500 °C in RPBE. That rate is an upper bound, and the pressure can be several powers of ten off, so any etching, onset or end of growth there is unsure. Up to 400 °C the film is etched as RuO4 in only some functionals (375 to 400 °C in RPBE), so that may be their error.", "rev-vdW-DF2": 448.0, "r²SCAN+rVV10": 473.0, "optB88-vdW": 448.0, "RPBE": 473.0}, {"member": "O2 and then NH3", "note": "How much of it would form wasn't calculated. At 350 °C rev-vdW-DF2 favours solid C after Ru(CH2CHCHCH2)(PhEt), by 0.79 eV an atom; and RuO2 after O2, by 0.64 eV an atom; and RuO2 after NH3, by 0.34 eV an atom. The model keeps such atoms on top, for another dose to remove, so a real film may be less pure, or that solid. As the precursor lands, a ligand already lets go of much of its hold on the metal, so its binding includes that, and its first barriers aren't those of the whole molecule. Whether a search finds such a form is partly chance, and can make similar precursors' binding differ by over 2 eV. The precursor's carbon has no sink in the model's main runs, so any that stays shuts the face, and limits the growth by assumption. A lack of deposition by the precursor alone, or a window's upper end, is therefore no sign that it's stable. In the other limit, if its carbon can also become graphite with no barrier, which may be too easy, the precursor alone first goes on depositing at 200 °C in rev-vdW-DF2. Only bare C atoms and chains become graphite, so any other fragments can jam the face, and delay that by over 100 K. RuO2 leaves as fast as its vapour pressure in the model allows at 500 °C in RPBE. That rate is an upper bound, and the pressure can be several powers of ten off, so any etching, onset or end of growth there is unsure. "}, {"member": "O3", "note": "With shared crowding, none. How much of it would form wasn't calculated. At 350 °C rev-vdW-DF2 favours solid C after Ru(CH2CHCHCH2)(PhEt), by 0.79 eV an atom; and RuO2 after O3, by 0.77 eV an atom. The model keeps such atoms on top, for another dose to remove, so a real film may be less pure, or that solid. As the precursor lands, a ligand already lets go of much of its hold on the metal, so its binding includes that, and its first barriers aren't those of the whole molecule. Whether a search finds such a form is partly chance, and can make similar precursors' binding differ by over 2 eV. The precursor's carbon has no sink in the model's main runs, so any that stays shuts the face, and limits the growth by assumption. A lack of deposition by the precursor alone, or a window's upper end, is therefore no sign that it's stable. In the other limit, if its carbon can also become graphite with no barrier, which may be too easy, the precursor alone first goes on depositing at 200 °C in rev-vdW-DF2. Only bare C atoms and chains become graphite, so any other fragments can jam the face, and delay that by over 100 K. "}, {"member": "O3 and then H2", "note": "With shared crowding, none. At 300 °C rev-vdW-DF2 favours solid C after Ru(CH2CHCHCH2)(PhEt), by 1.11 eV an atom; and RuO2 after O3, by 0.80 eV an atom. The model keeps such atoms on top, for another dose to remove, so a real film may be less pure, or that solid. As the precursor lands, a ligand already lets go of much of its hold on the metal, so its binding includes that, and its first barriers aren't those of the whole molecule. Whether a search finds such a form is partly chance, and can make similar precursors' binding differ by over 2 eV. The precursor's carbon has no sink in the model's main runs, so any that stays shuts the face, and limits the growth by assumption. A lack of deposition by the precursor alone, or a window's upper end, is therefore no sign that it's stable. In the other limit, if its carbon can also become graphite with no barrier, which may be too easy, the precursor alone first goes on depositing at 200 °C in rev-vdW-DF2. Only bare C atoms and chains become graphite, so any other fragments can jam the face, and delay that by over 100 K. Up to 400 °C the film is etched as RuO4 in only some functionals (375 to 400 °C in RPBE), so that may be their error.", "rev-vdW-DF2": 448.0, "r²SCAN+rVV10": 473.0, "optB88-vdW": 448.0, "RPBE": 473.0}, {"member": "chd", "note": "None up to 923 K in rev-vdW-DF2, r²SCAN+rVV10, optB88-vdW and RPBE. As the precursor lands, a ligand already lets go of much of its hold on the metal, so its binding includes that, and its first barriers aren't those of the whole molecule. Whether a search finds such a form is partly chance, and can make similar precursors' binding differ by over 2 eV. The precursor's carbon has no sink in the model's main runs, so any that stays shuts the face, and limits the growth by assumption. A lack of deposition by the precursor alone, or a window's upper end, is therefore no sign that it's stable. In the other limit, if its carbon can also become graphite with no barrier, which may be too easy, the precursor alone first goes on depositing at 200 °C in rev-vdW-DF2. Only bare C atoms and chains become graphite, so any other fragments can jam the face, and delay that by over 100 K."}]}, {"quantity": "the width of the film's window of self-limited growth up to 400 °C, in K (25 for each temperature in it)", "methods_and_checks": ["Our own mean-field simulations of thermal ALD on one face of the film, every 25 °C from 50 to 650 °C, with rate constants from plane-wave DFT: rev-vdW-DF2's structures and vibrations, and each functional's single points. Doses are 10 Pa of the precursor for 2 s and 100 Pa of each co-reactant for 10 s. optB88-vdW is close kin to rev-vdW-DF2, and RPBE has no dispersion, which can give a molecule a false barrier to landing. The model has only the film's own surface and buries free carbon only where a quantity says so, so it can miss the decomposition that ends a real window. It assumes that by-products never return, so that an uphill cycle can run, that a dose of Si or B limits itself, and that just one layer of a compound film can react in a cycle, and mixes freely. It also assumes that H and a co-reactant's own species don't crowd the precursor's, though in DFT's layers they do. Many windows rest on that, so a note gives rev-vdW-DF2's value with shared crowding where it differs. Each cycle has its own list of steps, whose choice can change a carbon-bearing precursor's growth hundreds of times, and decide whether there is any. A full layer can jam, since a step's products need their whole size in it, which can give a false lack of growth. Growth can be very sensitive to those sizes: making one residue 7% smaller cut one cycle's a hundredfold, and giving fragments that differ only in H their own sizes, in place of one, moved some onsets by over 200 K, in several functionals alike. Growth counts as the film's where it's near its composition, the precursor doesn't go on depositing with its residues, and no one foreign solid stays favoured, with over one atom a nm² of its foreign elements on the face, through all the doses (in unlimited growth, the precursor's) of the last cycle, or of most of the last ones where they swing. One usually is after some dose, so a real film may be impure. Growth doesn't count as self-limited where a longer dose of the precursor, or of a co-reactant with Al or Zn, was found to raise the deposit steeply, to several layers. All four functionals put every checked deposition from a halide, a carbonyl or RuO4 too far uphill, by about half of its enthalpy's mean size, so a lack of growth, or etching, may be false even where they agree. This model missed our pass mark against published processes (70% of each outcome right, and temperatures within 50 K, better than guessing their median and 75% in order). So did an earlier version, whose cases guided its changes. It ran at its own doses, on flat faces, and is fitted to no case, but wasn't built blind to any. Growth counted, self-limited or not, at any temperature that the paper tried, unless one foreign solid stayed favoured. The figures are rev-vdW-DF2's. Its new cases are too few for a pass. Of 6 processes that grew the metal, it grew it in 3, but all of those are just old cases with one more dose. In 6 that grew an oxide or a nitride, it grew no metal, but nothing else either. For 7 precursors, its temperatures of decomposition were a mean 219 K from the published ones (42% of the absolute temperature; +162 K with its sign), or 120 K (23%; +40 K) if their carbon can become graphite, against 85 K for guessing their median. Many of the published ones are only upper bounds, and one is disputed. On the old cases, which are no test of the changes, it grew the metal in 19 of the 24 that did (RPBE in 4, and rev-vdW-DF2 in 2 if every adsorbate crowds every other), and wrongly in 3 of the 11 that didn't. It was off by 78 K (16%; +58 K) in 18 lowest reported temperatures of growth, against 47 K for guessing, and by 267 K (50%; +255 K) in 8 of decomposition, or 126 K (24%; +37 K) with graphite, against 86 K. Temperatures outside 50 to 650 °C count as those ends, and without graphite 9 of the 15 precursors didn't decompose below 650 °C. Most of the processes that grew the metal burn the ligands of Ru, Rh or Ir, and none confirms the model's growth from a chloride, or of a silicide or an aluminide. The model also missed our pass mark on published processes for Co, Cu, Ni, Pt, W and four nitrides, with no silicide or aluminide among them. They were listed beforehand, but the model was then changed after runs on closely related cycles, and a few weren't calculated. In rev-vdW-DF2 it grew the metal in 13 of 15 that did (7 if every adsorbate crowds every other, and 4 in RPBE), though two of those were only a Cu precursor's own decomposition. The count stayed at 13 until more of nitrogen's steps were added, which made it 14, but that came after these results had been seen, so the gain is no test. It grew the metal in just 2 of 12 more that had been set aside as poorer tests. It grew a conducting nitride in 2 of 10 that did, and only from 450 °C. Of 28 that gave an oxide, another nitride or nothing, it wrongly grew the conductor in 11 (4 with that crowding), and nothing in 14. With O₂ or O₃ as the only co-reactant, all 12 processes of Co, Cu, Ni and W really gave oxides, but it gave the metal in 7. It was off by a mean 122 K (23% of the absolute temperature; +89 K with its sign) in 11 lowest reported temperatures of growth, most of all on the nitrides, against 79 K for guessing their median. In 11 temperatures of decomposition, many only bounds and none on Cu or Ni, it was off by 264 K (51%; +264 K), or 135 K (26%; +84 K) with graphite, against 66 K. Those figures count as 650 °C the 2 that didn't grow below that, and the 7 that didn't decompose (1 with graphite)."], "members": [{"member": "(CH3)2NNH2", "note": "As the precursor lands, a ligand already lets go of much of its hold on the metal, so its binding includes that, and its first barriers aren't those of the whole molecule. Whether a search finds such a form is partly chance, and can make similar precursors' binding differ by over 2 eV. The precursor's carbon has no sink in the model's main runs, so any that stays shuts the face, and limits the growth by assumption. A lack of deposition by the precursor alone, or a window's upper end, is therefore no sign that it's stable. In the other limit, if its carbon can also become graphite with no barrier, which may be too easy, the precursor alone first goes on depositing at 200 °C in rev-vdW-DF2. Only bare C atoms and chains become graphite, so any other fragments can jam the face, and delay that by over 100 K. At 400 °C in rev-vdW-DF2, where no growth is given, Ru starts to deposit within 200 more cycles, though perhaps not as the pure film. A functional was run so long at one temperature at most, so growth may start late at others too.", "rev-vdW-DF2": 0.0, "r²SCAN+rVV10": 0.0, "optB88-vdW": 0.0}, {"member": "(CH3)3CNH2", "note": "As the precursor lands, a ligand already lets go of much of its hold on the metal, so its binding includes that, and its first barriers aren't those of the whole molecule. Whether a search finds such a form is partly chance, and can make similar precursors' binding differ by over 2 eV. The precursor's carbon has no sink in the model's main runs, so any that stays shuts the face, and limits the growth by assumption. A lack of deposition by the precursor alone, or a window's upper end, is therefore no sign that it's stable. In the other limit, if its carbon can also become graphite with no barrier, which may be too easy, the precursor alone first goes on depositing at 200 °C in rev-vdW-DF2. Only bare C atoms and chains become graphite, so any other fragments can jam the face, and delay that by over 100 K.", "rev-vdW-DF2": 0.0, "r²SCAN+rVV10": 0.0, "optB88-vdW": 0.0, "RPBE": 0.0}, {"member": "CH3CH(CH3)OH", "note": "As the precursor lands, a ligand already lets go of much of its hold on the metal, so its binding includes that, and its first barriers aren't those of the whole molecule. Whether a search finds such a form is partly chance, and can make similar precursors' binding differ by over 2 eV. The precursor's carbon has no sink in the model's main runs, so any that stays shuts the face, and limits the growth by assumption. A lack of deposition by the precursor alone, or a window's upper end, is therefore no sign that it's stable. In the other limit, if its carbon can also become graphite with no barrier, which may be too easy, the precursor alone first goes on depositing at 200 °C in rev-vdW-DF2. Only bare C atoms and chains become graphite, so any other fragments can jam the face, and delay that by over 100 K.", "rev-vdW-DF2": 0.0, "r²SCAN+rVV10": 0.0, "optB88-vdW": 0.0, "RPBE": 0.0}, {"member": "CH3CH2I and then H2", "note": "As the precursor lands, a ligand already lets go of much of its hold on the metal, so its binding includes that, and its first barriers aren't those of the whole molecule. Whether a search finds such a form is partly chance, and can make similar precursors' binding differ by over 2 eV. The precursor's carbon has no sink in the model's main runs, so any that stays shuts the face, and limits the growth by assumption. A lack of deposition by the precursor alone, or a window's upper end, is therefore no sign that it's stable. In the other limit, if its carbon can also become graphite with no barrier, which may be too easy, the precursor alone first goes on depositing at 200 °C in rev-vdW-DF2. Only bare C atoms and chains become graphite, so any other fragments can jam the face, and delay that by over 100 K.", "rev-vdW-DF2": 0.0, "optB88-vdW": 0.0, "RPBE": 0.0}, {"member": "CH3CH2OH", "note": "As the precursor lands, a ligand already lets go of much of its hold on the metal, so its binding includes that, and its first barriers aren't those of the whole molecule. Whether a search finds such a form is partly chance, and can make similar precursors' binding differ by over 2 eV. The precursor's carbon has no sink in the model's main runs, so any that stays shuts the face, and limits the growth by assumption. A lack of deposition by the precursor alone, or a window's upper end, is therefore no sign that it's stable. In the other limit, if its carbon can also become graphite with no barrier, which may be too easy, the precursor alone first goes on depositing at 200 °C in rev-vdW-DF2. Only bare C atoms and chains become graphite, so any other fragments can jam the face, and delay that by over 100 K.", "rev-vdW-DF2": 0.0, "r²SCAN+rVV10": 0.0, "optB88-vdW": 0.0, "RPBE": 0.0}, {"member": "CH3OH", "note": "As the precursor lands, a ligand already lets go of much of its hold on the metal, so its binding includes that, and its first barriers aren't those of the whole molecule. Whether a search finds such a form is partly chance, and can make similar precursors' binding differ by over 2 eV. The precursor's carbon has no sink in the model's main runs, so any that stays shuts the face, and limits the growth by assumption. A lack of deposition by the precursor alone, or a window's upper end, is therefore no sign that it's stable. In the other limit, if its carbon can also become graphite with no barrier, which may be too easy, the precursor alone first goes on depositing at 200 °C in rev-vdW-DF2. Only bare C atoms and chains become graphite, so any other fragments can jam the face, and delay that by over 100 K.", "rev-vdW-DF2": 0.0, "r²SCAN+rVV10": 0.0, "optB88-vdW": 0.0, "RPBE": 0.0}, {"member": "H2", "note": "As the precursor lands, a ligand already lets go of much of its hold on the metal, so its binding includes that, and its first barriers aren't those of the whole molecule. Whether a search finds such a form is partly chance, and can make similar precursors' binding differ by over 2 eV. The precursor's carbon has no sink in the model's main runs, so any that stays shuts the face, and limits the growth by assumption. A lack of deposition by the precursor alone, or a window's upper end, is therefore no sign that it's stable. In the other limit, if its carbon can also become graphite with no barrier, which may be too easy, the precursor alone first goes on depositing at 200 °C in rev-vdW-DF2. Only bare C atoms and chains become graphite, so any other fragments can jam the face, and delay that by over 100 K.", "rev-vdW-DF2": 0.0, "optB88-vdW": 0.0, "RPBE": 0.0}, {"member": "H2O", "note": "With shared crowding, 0 K. The precursor's own deposition leaves 25 K of rev-vdW-DF2's window if its carbon can also become graphite with no barrier. At 350 °C rev-vdW-DF2 favours solid C after Ru(CH2CHCHCH2)(PhEt), by 0.79 eV an atom; and RuO2 after H2O, by 0.19 eV an atom. The model keeps such atoms on top, for another dose to remove, so a real film may be less pure, or that solid. As the precursor lands, a ligand already lets go of much of its hold on the metal, so its binding includes that, and its first barriers aren't those of the whole molecule. Whether a search finds such a form is partly chance, and can make similar precursors' binding differ by over 2 eV. The precursor's carbon has no sink in the model's main runs, so any that stays shuts the face, and limits the growth by assumption. A lack of deposition by the precursor alone, or a window's upper end, is therefore no sign that it's stable. In the other limit, if its carbon can also become graphite with no barrier, which may be too easy, the precursor alone first goes on depositing at 200 °C in rev-vdW-DF2. Only bare C atoms and chains become graphite, so any other fragments can jam the face, and delay that by over 100 K. At 300 °C in rev-vdW-DF2; 325 °C in r²SCAN+rVV10 the cycles don't settle, but swing, and their mean is given. Such swings need the model's uniform layer, and may not be real.", "rev-vdW-DF2": 125.0, "optB88-vdW": 75.0, "RPBE": 75.0}, {"member": "HCHO", "note": "As the precursor lands, a ligand already lets go of much of its hold on the metal, so its binding includes that, and its first barriers aren't those of the whole molecule. Whether a search finds such a form is partly chance, and can make similar precursors' binding differ by over 2 eV. The precursor's carbon has no sink in the model's main runs, so any that stays shuts the face, and limits the growth by assumption. A lack of deposition by the precursor alone, or a window's upper end, is therefore no sign that it's stable. In the other limit, if its carbon can also become graphite with no barrier, which may be too easy, the precursor alone first goes on depositing at 200 °C in rev-vdW-DF2. Only bare C atoms and chains become graphite, so any other fragments can jam the face, and delay that by over 100 K.", "rev-vdW-DF2": 0.0, "r²SCAN+rVV10": 0.0, "optB88-vdW": 0.0, "RPBE": 0.0}, {"member": "HCOOH", "note": "With shared crowding, 0 K. The precursor's own deposition leaves 0 K of rev-vdW-DF2's window if its carbon can also become graphite with no barrier. At 400 °C rev-vdW-DF2 favours solid C after Ru(CH2CHCHCH2)(PhEt), by 0.87 eV an atom. The model keeps such atoms on top, for another dose to remove, so a real film may be less pure, or that solid. As the precursor lands, a ligand already lets go of much of its hold on the metal, so its binding includes that, and its first barriers aren't those of the whole molecule. Whether a search finds such a form is partly chance, and can make similar precursors' binding differ by over 2 eV. The precursor's carbon has no sink in the model's main runs, so any that stays shuts the face, and limits the growth by assumption. A lack of deposition by the precursor alone, or a window's upper end, is therefore no sign that it's stable. In the other limit, if its carbon can also become graphite with no barrier, which may be too easy, the precursor alone first goes on depositing at 200 °C in rev-vdW-DF2. Only bare C atoms and chains become graphite, so any other fragments can jam the face, and delay that by over 100 K.", "r²SCAN+rVV10": 0.0}, {"member": "HI and then H2", "note": "As the precursor lands, a ligand already lets go of much of its hold on the metal, so its binding includes that, and its first barriers aren't those of the whole molecule. Whether a search finds such a form is partly chance, and can make similar precursors' binding differ by over 2 eV. The precursor's carbon has no sink in the model's main runs, so any that stays shuts the face, and limits the growth by assumption. A lack of deposition by the precursor alone, or a window's upper end, is therefore no sign that it's stable. In the other limit, if its carbon can also become graphite with no barrier, which may be too easy, the precursor alone first goes on depositing at 200 °C in rev-vdW-DF2. Only bare C atoms and chains become graphite, so any other fragments can jam the face, and delay that by over 100 K.", "rev-vdW-DF2": 0.0, "optB88-vdW": 0.0, "RPBE": 0.0}, {"member": "N2H4", "note": "With shared crowding, 0 K. The precursor's own deposition leaves 0 K of rev-vdW-DF2's window if its carbon can also become graphite with no barrier. At 375 °C rev-vdW-DF2 favours solid C after Ru(CH2CHCHCH2)(PhEt), by 0.87 eV an atom. The model keeps such atoms on top, for another dose to remove, so a real film may be less pure, or that solid. As the precursor lands, a ligand already lets go of much of its hold on the metal, so its binding includes that, and its first barriers aren't those of the whole molecule. Whether a search finds such a form is partly chance, and can make similar precursors' binding differ by over 2 eV. The precursor's carbon has no sink in the model's main runs, so any that stays shuts the face, and limits the growth by assumption. A lack of deposition by the precursor alone, or a window's upper end, is therefore no sign that it's stable. In the other limit, if its carbon can also become graphite with no barrier, which may be too easy, the precursor alone first goes on depositing at 200 °C in rev-vdW-DF2. Only bare C atoms and chains become graphite, so any other fragments can jam the face, and delay that by over 100 K.", "rev-vdW-DF2": 75.0, "optB88-vdW": 100.0, "RPBE": 100.0}, {"member": "N2O", "note": "With shared crowding, 0 K. The precursor's own deposition leaves 0 K of rev-vdW-DF2's window if its carbon can also become graphite with no barrier. At 375 °C rev-vdW-DF2 favours solid C after Ru(CH2CHCHCH2)(PhEt), by 0.78 eV an atom; and RuO2 after N2O, by 0.05 eV an atom. The model keeps such atoms on top, for another dose to remove, so a real film may be less pure, or that solid. As the precursor lands, a ligand already lets go of much of its hold on the metal, so its binding includes that, and its first barriers aren't those of the whole molecule. Whether a search finds such a form is partly chance, and can make similar precursors' binding differ by over 2 eV. The precursor's carbon has no sink in the model's main runs, so any that stays shuts the face, and limits the growth by assumption. A lack of deposition by the precursor alone, or a window's upper end, is therefore no sign that it's stable. In the other limit, if its carbon can also become graphite with no barrier, which may be too easy, the precursor alone first goes on depositing at 200 °C in rev-vdW-DF2. Only bare C atoms and chains become graphite, so any other fragments can jam the face, and delay that by over 100 K. At 250 °C in rev-vdW-DF2 the cycles don't settle, but swing, and their mean is given. Such swings need the model's uniform layer, and may not be real.", "rev-vdW-DF2": 100.0, "r²SCAN+rVV10": 75.0, "optB88-vdW": 100.0}, {"member": "NH3", "note": "As the precursor lands, a ligand already lets go of much of its hold on the metal, so its binding includes that, and its first barriers aren't those of the whole molecule. Whether a search finds such a form is partly chance, and can make similar precursors' binding differ by over 2 eV. The precursor's carbon has no sink in the model's main runs, so any that stays shuts the face, and limits the growth by assumption. A lack of deposition by the precursor alone, or a window's upper end, is therefore no sign that it's stable. In the other limit, if its carbon can also become graphite with no barrier, which may be too easy, the precursor alone first goes on depositing at 200 °C in rev-vdW-DF2. Only bare C atoms and chains become graphite, so any other fragments can jam the face, and delay that by over 100 K.", "rev-vdW-DF2": 0.0, "r²SCAN+rVV10": 0.0, "optB88-vdW": 0.0, "RPBE": 0.0}, {"member": "NH3 and then H2", "note": "With shared crowding, 0 K. The precursor's own deposition leaves 0 K of rev-vdW-DF2's window if its carbon can also become graphite with no barrier. At 400 °C rev-vdW-DF2 favours solid C after Ru(CH2CHCHCH2)(PhEt), by 0.87 eV an atom; and C after NH3, by 0.38 eV an atom. The model keeps such atoms on top, for another dose to remove, so a real film may be less pure, or that solid. As the precursor lands, a ligand already lets go of much of its hold on the metal, so its binding includes that, and its first barriers aren't those of the whole molecule. Whether a search finds such a form is partly chance, and can make similar precursors' binding differ by over 2 eV. The precursor's carbon has no sink in the model's main runs, so any that stays shuts the face, and limits the growth by assumption. A lack of deposition by the precursor alone, or a window's upper end, is therefore no sign that it's stable. In the other limit, if its carbon can also become graphite with no barrier, which may be too easy, the precursor alone first goes on depositing at 200 °C in rev-vdW-DF2. Only bare C atoms and chains become graphite, so any other fragments can jam the face, and delay that by over 100 K.", "optB88-vdW": 0.0, "RPBE": 0.0}, {"member": "O2", "note": "With shared crowding, 0 K. The precursor's own deposition leaves 25 K of rev-vdW-DF2's window if its carbon can also become graphite with no barrier. At 350 °C rev-vdW-DF2 favours solid C after Ru(CH2CHCHCH2)(PhEt), by 0.79 eV an atom; and RuO2 after O2, by 0.64 eV an atom. The model keeps such atoms on top, for another dose to remove, so a real film may be less pure, or that solid. As the precursor lands, a ligand already lets go of much of its hold on the metal, so its binding includes that, and its first barriers aren't those of the whole molecule. Whether a search finds such a form is partly chance, and can make similar precursors' binding differ by over 2 eV. The precursor's carbon has no sink in the model's main runs, so any that stays shuts the face, and limits the growth by assumption. A lack of deposition by the precursor alone, or a window's upper end, is therefore no sign that it's stable. In the other limit, if its carbon can also become graphite with no barrier, which may be too easy, the precursor alone first goes on depositing at 200 °C in rev-vdW-DF2. Only bare C atoms and chains become graphite, so any other fragments can jam the face, and delay that by over 100 K. RuO2 leaves as fast as its vapour pressure in the model allows at 500 °C in RPBE. That rate is an upper bound, and the pressure can be several powers of ten off, so any etching, onset or end of growth there is unsure. ", "rev-vdW-DF2": 125.0, "r²SCAN+rVV10": 75.0, "optB88-vdW": 75.0}, {"member": "O2 and then CH3OH", "note": "With shared crowding, 0 K. The precursor's own deposition leaves 75 K of rev-vdW-DF2's window if its carbon can also become graphite with no barrier. At 275 °C rev-vdW-DF2 favours solid C after Ru(CH2CHCHCH2)(PhEt), by 1.07 eV an atom; and RuO2 after O2, by 0.70 eV an atom; and C after CH3OH, by 0.33 eV an atom. The model keeps such atoms on top, for another dose to remove, so a real film may be less pure, or that solid. As the precursor lands, a ligand already lets go of much of its hold on the metal, so its binding includes that, and its first barriers aren't those of the whole molecule. Whether a search finds such a form is partly chance, and can make similar precursors' binding differ by over 2 eV. The precursor's carbon has no sink in the model's main runs, so any that stays shuts the face, and limits the growth by assumption. A lack of deposition by the precursor alone, or a window's upper end, is therefore no sign that it's stable. In the other limit, if its carbon can also become graphite with no barrier, which may be too easy, the precursor alone first goes on depositing at 200 °C in rev-vdW-DF2. Only bare C atoms and chains become graphite, so any other fragments can jam the face, and delay that by over 100 K. RuO2 leaves as fast as its vapour pressure in the model allows at 500 °C in RPBE. That rate is an upper bound, and the pressure can be several powers of ten off, so any etching, onset or end of growth there is unsure. ", "rev-vdW-DF2": 275.0, "r²SCAN+rVV10": 275.0, "optB88-vdW": 225.0}, {"member": "O2 and then H2", "note": "With shared crowding, 0 K. The precursor's own deposition leaves 50 K of rev-vdW-DF2's window if its carbon can also become graphite with no barrier. At 300 °C rev-vdW-DF2 favours solid C after Ru(CH2CHCHCH2)(PhEt), by 1.11 eV an atom; and RuO2 after O2, by 0.68 eV an atom. The model keeps such atoms on top, for another dose to remove, so a real film may be less pure, or that solid. As the precursor lands, a ligand already lets go of much of its hold on the metal, so its binding includes that, and its first barriers aren't those of the whole molecule. Whether a search finds such a form is partly chance, and can make similar precursors' binding differ by over 2 eV. The precursor's carbon has no sink in the model's main runs, so any that stays shuts the face, and limits the growth by assumption. A lack of deposition by the precursor alone, or a window's upper end, is therefore no sign that it's stable. In the other limit, if its carbon can also become graphite with no barrier, which may be too easy, the precursor alone first goes on depositing at 200 °C in rev-vdW-DF2. Only bare C atoms and chains become graphite, so any other fragments can jam the face, and delay that by over 100 K. RuO2 leaves as fast as its vapour pressure in the model allows at 500 °C in RPBE. That rate is an upper bound, and the pressure can be several powers of ten off, so any etching, onset or end of growth there is unsure. Up to 400 °C the film is etched as RuO4 in only some functionals (375 to 400 °C in RPBE), so that may be their error.", "rev-vdW-DF2": 250.0, "r²SCAN+rVV10": 225.0, "optB88-vdW": 250.0}, {"member": "O2 and then NH3", "note": "With shared crowding, 0 K. The precursor's own deposition leaves 25 K of rev-vdW-DF2's window if its carbon can also become graphite with no barrier. At 350 °C rev-vdW-DF2 favours solid C after Ru(CH2CHCHCH2)(PhEt), by 0.79 eV an atom; and RuO2 after O2, by 0.64 eV an atom; and RuO2 after NH3, by 0.34 eV an atom. The model keeps such atoms on top, for another dose to remove, so a real film may be less pure, or that solid. As the precursor lands, a ligand already lets go of much of its hold on the metal, so its binding includes that, and its first barriers aren't those of the whole molecule. Whether a search finds such a form is partly chance, and can make similar precursors' binding differ by over 2 eV. The precursor's carbon has no sink in the model's main runs, so any that stays shuts the face, and limits the growth by assumption. A lack of deposition by the precursor alone, or a window's upper end, is therefore no sign that it's stable. In the other limit, if its carbon can also become graphite with no barrier, which may be too easy, the precursor alone first goes on depositing at 200 °C in rev-vdW-DF2. Only bare C atoms and chains become graphite, so any other fragments can jam the face, and delay that by over 100 K. RuO2 leaves as fast as its vapour pressure in the model allows at 500 °C in RPBE. That rate is an upper bound, and the pressure can be several powers of ten off, so any etching, onset or end of growth there is unsure. ", "rev-vdW-DF2": 125.0, "r²SCAN+rVV10": 75.0, "optB88-vdW": 75.0}, {"member": "O3", "note": "With shared crowding, 0 K. The precursor's own deposition leaves 25 K of rev-vdW-DF2's window if its carbon can also become graphite with no barrier. At 350 °C rev-vdW-DF2 favours solid C after Ru(CH2CHCHCH2)(PhEt), by 0.79 eV an atom; and RuO2 after O3, by 0.77 eV an atom. The model keeps such atoms on top, for another dose to remove, so a real film may be less pure, or that solid. As the precursor lands, a ligand already lets go of much of its hold on the metal, so its binding includes that, and its first barriers aren't those of the whole molecule. Whether a search finds such a form is partly chance, and can make similar precursors' binding differ by over 2 eV. The precursor's carbon has no sink in the model's main runs, so any that stays shuts the face, and limits the growth by assumption. A lack of deposition by the precursor alone, or a window's upper end, is therefore no sign that it's stable. In the other limit, if its carbon can also become graphite with no barrier, which may be too easy, the precursor alone first goes on depositing at 200 °C in rev-vdW-DF2. Only bare C atoms and chains become graphite, so any other fragments can jam the face, and delay that by over 100 K. ", "rev-vdW-DF2": 125.0, "r²SCAN+rVV10": 75.0, "optB88-vdW": 75.0}, {"member": "O3 and then H2", "note": "With shared crowding, 0 K. The precursor's own deposition leaves 50 K of rev-vdW-DF2's window if its carbon can also become graphite with no barrier. At 300 °C rev-vdW-DF2 favours solid C after Ru(CH2CHCHCH2)(PhEt), by 1.11 eV an atom; and RuO2 after O3, by 0.80 eV an atom. The model keeps such atoms on top, for another dose to remove, so a real film may be less pure, or that solid. As the precursor lands, a ligand already lets go of much of its hold on the metal, so its binding includes that, and its first barriers aren't those of the whole molecule. Whether a search finds such a form is partly chance, and can make similar precursors' binding differ by over 2 eV. The precursor's carbon has no sink in the model's main runs, so any that stays shuts the face, and limits the growth by assumption. A lack of deposition by the precursor alone, or a window's upper end, is therefore no sign that it's stable. In the other limit, if its carbon can also become graphite with no barrier, which may be too easy, the precursor alone first goes on depositing at 200 °C in rev-vdW-DF2. Only bare C atoms and chains become graphite, so any other fragments can jam the face, and delay that by over 100 K. Up to 400 °C the film is etched as RuO4 in only some functionals (375 to 400 °C in RPBE), so that may be their error.", "rev-vdW-DF2": 250.0, "r²SCAN+rVV10": 225.0, "optB88-vdW": 250.0}, {"member": "chd", "note": "As the precursor lands, a ligand already lets go of much of its hold on the metal, so its binding includes that, and its first barriers aren't those of the whole molecule. Whether a search finds such a form is partly chance, and can make similar precursors' binding differ by over 2 eV. The precursor's carbon has no sink in the model's main runs, so any that stays shuts the face, and limits the growth by assumption. A lack of deposition by the precursor alone, or a window's upper end, is therefore no sign that it's stable. In the other limit, if its carbon can also become graphite with no barrier, which may be too easy, the precursor alone first goes on depositing at 200 °C in rev-vdW-DF2. Only bare C atoms and chains become graphite, so any other fragments can jam the face, and delay that by over 100 K.", "rev-vdW-DF2": 0.0, "r²SCAN+rVV10": 0.0, "optB88-vdW": 0.0, "RPBE": 0.0}]}]}